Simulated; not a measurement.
{"series": "Cl at the Σ9 (114)[1-10] symmetric tilt boundary of fcc metals", "what_changes": "the host", "about": "These values are gathered from the members' own records, and the series may have further members that aren't given here. A pair of members is compared in the methods that have both. The methods disagree on it if two put it in opposite orders, each by more than any stated margin, and it's otherwise too close to tell if one is within that margin. Signs are counted likewise. A percentage is null where the mean size is within the margin. Agreement between methods doesn't show that they're right.", "quantities": [{"quantity": "segregation energy, in eV: the guest's lowest form at the boundary less its lowest in the bulk, so negative where it's bound", "methods_and_checks": ["r²SCAN relaxations, from a learned potential's search, with the other methods as single points on those structures, scaled to their own lattices. They're at 0 K, with one guest in a small periodic cell. In our tests on 14 cases in metals, twice the area moved the lowest segregation energy by 0.04 eV on average (6% of the mean size, and at most 0.20 eV), and the change in the work of separation by 0.05 eV on average (5% of the mean size, and at most 0.39 eV). Harder searches on other potentials found a form over 0.05 eV lower, in the bulk or at the boundary, in none of 40 random cases, and on the faces in 1 of 40. This sort missed its lab check, of segregation energies in metals. Differences between guests' enthalpies in one metal were off by 0.43 eV, or 139% of their measured size. The median of three of our higher-energy boundaries stood for a polycrystal. Ours is the lowest site's energy at 0 K, while a measurement is made hot, and averages over many sites."], "members": [{"member": "Cu", "r²SCAN": -0.56, "PBEsol": -0.48, "RPBE": -0.49}, {"member": "Rh", "r²SCAN": -0.97, "PBEsol": -0.83, "RPBE": -0.87}, {"member": "Ir", "r²SCAN": -2.15, "PBEsol": -2.08, "RPBE": -2.0}], "agreement": {"margin": 0.05, "all methods": {"on_each_member's_sign": {"agree": 3, "disagree": 0}, "on_each_pair's_order": {"agree": 3, "disagree": 0}}, "PBEsol against r²SCAN": {"on_each_member's_sign": {"agree": 3, "disagree": 0}, "on_each_pair's_order": {"agree": 3, "disagree": 0}, "mean_difference": 0.0967, "mean_absolute_difference_as_percent_of_the_mean_size": 7.9, "mean_absolute_difference_in_changes_between_members_as_percent_of_their_mean_size": 4.4}, "RPBE against r²SCAN": {"on_each_member's_sign": {"agree": 3, "disagree": 0}, "on_each_pair's_order": {"agree": 3, "disagree": 0}, "mean_difference": 0.107, "mean_absolute_difference_as_percent_of_the_mean_size": 8.7, "mean_absolute_difference_in_changes_between_members_as_percent_of_their_mean_size": 5.0}}}, {"quantity": "change in the ideal work of separation, in eV for each guest, when the boundary is parted into two free faces, with the guest in its lowest form on or just under either face", "methods_and_checks": ["r²SCAN relaxations, from a learned potential's search, with the other methods as single points on those structures, scaled to their own lattices. They're at 0 K, with one guest in a small periodic cell. In our tests on 14 cases in metals, twice the area moved the lowest segregation energy by 0.04 eV on average (6% of the mean size, and at most 0.20 eV), and the change in the work of separation by 0.05 eV on average (5% of the mean size, and at most 0.39 eV). Harder searches on other potentials found a form over 0.05 eV lower, in the bulk or at the boundary, in none of 40 random cases, and on the faces in 1 of 40. This sort passed its lab check, of the sign of a guest's effect on cohesion in metals. Most of those measurements are loose, and the size of the change is unchecked."], "members": [{"member": "Cu", "r²SCAN": -3.46, "PBEsol": -3.32, "RPBE": -3.12}, {"member": "Rh", "note": "In r²SCAN, on the faces, the cell without the guest is magnetic, which may be an artefact. So its faces are metastable, and the value of a guest that disturbs them is unsure by up to about 0.5 eV.", "r²SCAN": -4.38, "PBEsol": -4.41, "RPBE": -4.3}, {"member": "Ir", "note": "The parted cell's thin grains or its second boundary changed as it relaxed. ", "r²SCAN": -4.7, "PBEsol": -4.47, "RPBE": -4.55}], "agreement": {"margin": 0.05, "all methods": {"on_each_member's_sign": {"agree": 3, "disagree": 0}, "on_each_pair's_order": {"agree": 3, "disagree": 0}}, "PBEsol against r²SCAN": {"on_each_member's_sign": {"agree": 3, "disagree": 0}, "on_each_pair's_order": {"agree": 3, "disagree": 0}, "mean_difference": 0.113, "mean_absolute_difference_as_percent_of_the_mean_size": 3.2, "mean_absolute_difference_in_changes_between_members_as_percent_of_their_mean_size": 21.0}, "RPBE against r²SCAN": {"on_each_member's_sign": {"agree": 3, "disagree": 0}, "on_each_pair's_order": {"agree": 3, "disagree": 0}, "mean_difference": 0.19, "mean_absolute_difference_as_percent_of_the_mean_size": 4.5, "mean_absolute_difference_in_changes_between_members_as_percent_of_their_mean_size": 21.0}}}]}